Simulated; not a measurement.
{"formula": "Cs2Os2OF10", "space_group": "P2/c", "property": "altermagnetism and spin splitting", "method": {"name": "r²SCAN", "program": "dft", "known_error": "Its classing of a given order agreed with a second analysis for all 137 antiferromagnets in our tests, so it is as sure as the calculated order and structure."}, "notes": ["The values leave out spin–orbit coupling.", "The remaining notes are on the crystal's structure and ground state.", "With spin–orbit coupling a gap in r²SCAN is usually too narrow, so it needn't be nearer the real one than the gap without.", "The magnetic orders were compared without spin–orbit coupling, which is strong on Os, and can change which is lowest.", "r²SCAN can choose the wrong magnetic order, or give one to a crystal that really has none."], "caution": "Some of these results are doubtful; see the notes after them.", "values": {"is_altermagnet": false, "largest_spin_moment_within_a_sphere_μB": 1.18, "best_other_order_less_best_altermagnet_meV_per_magnetic_atom": -0.2}, "structure": {"cell": {"a": 7.456, "b": 5.126, "c": 14.039, "beta": 100.58}, "sites": [["Cs", "4g", 0.2665, 0.115, 0.0886], ["Os", "4g", 0.2099, 0.4818, 0.8324], ["O", "2e", 0, 0.4142, 0.25], ["F", "4g", 0.0907, 0.1709, 0.8606], ["F", "4g", 0.1419, 0.3668, 0.4451], ["F", "4g", 0.2945, 0.3324, 0.7252], ["F", "4g", 0.3422, 0.2124, 0.3129], ["F", "4g", 0.4241, 0.3486, 0.914]], "relaxed_in": "r²SCAN", "starting_structure": "a guess, made by putting other elements into another crystal's structure, and relaxing or resizing it with learned potentials"}, "ground_state": {"method": "r²SCAN", "program": "dft", "energy_above_hull_meV_per_atom": 0, "magnetic_order": "antiferromagnetic"}, "notes_on_the_results": {"notes": ["In the calculated order, spins are opposed in all of the Os–Os pairs at 3.53 Å. The real crystal's pattern can be another.", "It isn't an altermagnet, since an inversion takes one spin's atoms to the other's, which makes the two spins' bands the same at every k-point. Of the orders that were searched, the best altermagnet lies within 0.5 meV per Os of it, which is too close to rank. That compares the best order of each sort on the structure and k-points of the search's rougher runs, and so leaves out what each gains by relaxing.", "The remaining notes are on the crystal's structure and ground state.", "The crystal's relaxation moved far from the starting structure.", "Without a U, the gap in r²SCAN of a compound with moments on an open d shell can be several times too narrow."]}}